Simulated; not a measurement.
{"formula": "Fr2RbGdF6", "space_group": "Fm-3m", "property": "phonon spectrum", "method": {"name": "harmonic phonons by finite displacements in r²SCAN", "program": "Our DFT code for the forces and phonopy 4.13 for the interpolation, with our own scripts for the force constants and sums", "known_error": "In our tests of r²SCAN, 11 of 136 crystals with a measured structure had an imaginary mode, and in 7 crystals whose lowest mode was at 20i to 73i cm⁻¹, VASP's lay within 9 cm⁻¹ of it."}, "notes": ["The force constants are from frozen waves at 3 distinct wavevectors, on a superlattice that is at least 13 Å across.", "The LO–TO splitting is from Born charges and ε∞ found by perturbation theory in our DFT code with PBEsol, on the crystal as relaxed in PBEsol, so the longitudinal modes and the highest frequency are less sure than the rest.", "The zone's boundary is listed only where a wave doubles the cell.", "The dispersion's lines are in the reciprocal axes of the conventional cell, and run from Γ up to the wave that doubles the primitive cell. A point with * is interpolated, which is least sure for the lowest branches, and can make a real mode imaginary. At ζ = 0 the longitudinal modes have their shift for that direction.", "A negative frequency is an imaginary one.", "The vibrations are calculated without spin–orbit coupling, which can shift them with such heavy atoms.", "The remaining notes are on the crystal's structure and ground state.", "Nearly all the compounds of Fr from which the hull is built are copies of like elements' compounds, so a missing competing phase is likelier than usual.", "The gap of a halide in r²SCAN is typically 25 to 35% too narrow, by our tests.", "With spin–orbit coupling a gap in r²SCAN is usually too narrow, so it needn't be nearer the real one than the gap without.", "r²SCAN can choose the wrong magnetic order, or give one to a crystal that really has none."], "caution": "Some of these results are doubtful; see the notes after them.", "values": {"has_imaginary_modes": true, "most_imaginary_frequency_cm-1": -60, "most_imaginary_at": "Γ", "highest_frequency_cm-1": 482, "optical_frequencies_at_gamma_cm-1": [-60, -60, -60, 29, 29, 29, 31, 31, 31, 55, 55, 55, 100, 100, 100, 145, 145, 145, 156, 156, 156, 374, 374, 374, 387, 387, 482], "frequencies_at_zone_boundary_cm-1": {"X": [-56, -19, -19, 15, 15, 25, 30, 30, 34, 34, 49, 55, 73, 73, 73, 99, 99, 110, 140, 140, 151, 151, 188, 195, 374, 374, 382, 387, 419, 476], "L": [-52, -41, -41, 21, 21, 28, 28, 31, 36, 46, 48, 48, 80, 80, 83, 108, 108, 109, 135, 135, 147, 147, 175, 184, 375, 375, 386, 386, 432, 476]}, "dispersion_cm-1": {"(ζ, 0, 0)": {"ζ = 0": [-60, -60, -60, 0, 0, 0, 29, 29, 29, 31, 31, 55, 55, 55, 60, 100, 100, 132, 145, 145, 156, 156, 156, 167, 374, 374, 387, 387, 428, 482], "ζ = 1/2*": [-59, -46, -46, 18, 18, 23, 23, 28, 34, 34, 40, 64, 65, 65, 81, 100, 100, 109, 143, 143, 153, 153, 172, 179, 375, 375, 384, 387, 426, 479], "ζ = 1": [-56, -19, -19, 15, 15, 25, 30, 30, 34, 34, 49, 55, 73, 73, 73, 99, 99, 110, 140, 140, 151, 151, 188, 195, 374, 374, 382, 387, 419, 476]}, "(ζ, ζ, 0)": {"ζ = 0": [-60, -60, -60, 0, 0, 0, 29, 29, 29, 31, 31, 55, 55, 55, 60, 100, 100, 132, 145, 145, 156, 156, 156, 167, 374, 374, 387, 387, 428, 482], "ζ = 1/2*": [-49, -44, -41, 22, 23, 25, 27, 29, 35, 42, 48, 61, 70, 76, 80, 102, 108, 110, 135, 144, 146, 149, 180, 182, 374, 377, 384, 385, 429, 476], "ζ = 1": [-56, -19, -19, 15, 15, 25, 30, 30, 34, 34, 49, 55, 73, 73, 73, 99, 99, 110, 140, 140, 151, 151, 188, 195, 374, 374, 382, 387, 419, 476]}, "(ζ, ζ, ζ)": {"ζ = 0": [-60, -60, -60, 0, 0, 0, 29, 29, 29, 31, 31, 55, 55, 55, 60, 100, 100, 132, 145, 145, 156, 156, 156, 167, 374, 374, 387, 387, 428, 482], "ζ = 1/4*": [-56, -52, -52, 20, 20, 27, 27, 28, 34, 39, 39, 51, 65, 68, 68, 104, 104, 123, 140, 140, 153, 153, 166, 176, 375, 375, 386, 386, 430, 479], "ζ = 1/2": [-52, -41, -41, 21, 21, 28, 28, 31, 36, 46, 48, 48, 80, 80, 83, 108, 108, 109, 135, 135, 147, 147, 175, 184, 375, 375, 386, 386, 432, 476]}}, "density_of_states": {"bin_width_cm-1": 25, "percent_of_modes": [8, 18, 11, 4, 9, 11, 3, 6, 0, 0, 0, 0, 0, 0, 4, 10, 1, 2, 0, 3], "percent_imaginary": 10.0}, "mean_frequency_cm-1": null, "zero_point_energy_meV_per_atom": null, "vibrational_entropy_J_per_K_mol_atoms": null, "isochoric_heat_capacity_J_per_K_mol_atoms": null}, "structure": {"cell": {"a": 9.783}, "sites": [["Fr", "8c", 0.25, 0.25, 0.25], ["Rb", "4a", 0, 0, 0], ["Gd", "4b", 0.5, 0.5, 0.5], ["F", "24e", 0.2739, 0, 0]], "relaxed_in": "r²SCAN", "starting_structure": "a guess, made by putting other elements into another crystal's structure, with its cell estimated from like compounds, by learned potentials and a fit to DFT's volumes"}, "ground_state": {"method": "r²SCAN", "program": "our DFT code", "energy_above_hull_meV_per_atom": 0, "magnetic_order": "ferromagnetic", "kind_of_order_is_decided_in_this_method": false}, "notes_on_the_results": {"notes": ["There are imaginary modes at 3 of the 3 wavevectors that were calculated. The lowest calculated mode is 60i cm⁻¹ at Γ. It has 100% of its kinetic energy on F. F moves furthest. So the crystal would distort at 0 K, unless zero-point motion prevents it. Heat can make such a structure stable, which harmonic phonons can't show.", "The optical frequencies at Γ are without the shift of the longitudinal modes, which takes none above the highest.", "The sums over the modes don't count as values, since they need every mode to be real. With every imaginary mode, which is 10.0% of all, taken as a real one of the same size, the sums over the zone give a mean frequency of 145 cm⁻¹, a zero-point energy of 26.9 meV per atom, and at 298 K an entropy of 46.2 and a heat capacity of 23.3 J/(K·mol of atoms). The lowest gap in the spectrum runs from 83 to 99 cm⁻¹.", "The forces are those of its calculated ferromagnetic order at 0 K.", "The remaining notes are on the crystal's structure and ground state.", "The magnetic order is undecided, since the lowest states are too close to rank with confidence.", "The gap depends on the order: in r²SCAN and on the same k-points, another state, with opposed spins and no net moment, has a gap that is 0.07 eV wider."]}, "run_times": {"this_property": ["Our DFT code, r²SCAN single point, 5 runs (10 atoms, 4×4×4 k-mesh, spin-polarised): 20 s to 2.0 min each on 4 vCPUs (AMD EPYC), summing to 8.0 min.", "Our DFT code, r²SCAN single point, 8 runs (20 atoms, 32 k-points, spin-polarised): 61 to 81 s each on 16 vCPUs (AMD EPYC), summing to 9.2 min.", "Our DFT code, PBEsol single point, 2 runs (10 atoms, spin-polarised): 5 s (4×4×4 k-mesh) and 9 s (6×6×6 k-mesh) on 4 vCPUs (AMD EPYC).", "Our DFT code, PBEsol relaxation (10 atoms, 4×4×4 k-mesh, spin-polarised, 4 steps): 14 s on 4 vCPUs (AMD EPYC).", "Our DFT code, PBEsol single point with band energies, 2 runs (10 atoms, 6×6×6 k-mesh, spin-polarised): 10 s (bands at 5 k-points) and 13 s (bands at 20 k-points) on 4 vCPUs (AMD EPYC).", "Our DFT code, PBEsol DFPT permittivity and Born charges with their ground state (10 atoms, 4×4×4 k-mesh, spin-polarised): 45 s on 4 vCPUs (AMD EPYC).", "phonopy, phonon spectrum and thermal properties from given force constants (10 atoms): 3 s on 4 vCPUs (AMD EPYC).", "phonopy, phonon density of states from given force constants (10 atoms): 3 s on 4 vCPUs (AMD EPYC).", "phonopy, phonon dispersion from given force constants (10 atoms): 3 s on 4 vCPUs (AMD EPYC).", "Together these used 3.1 vCPU-hours."]}}